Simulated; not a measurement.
{"formula": "LaScGa", "space_group": "Pnma", "property": "orbital make-up of the electronic states", "method": {"name": "r²SCAN, with Löwdin's projections of the states", "program": "our DFT code", "known_error": "In our tests on 61 crystals, our DFT code and VASP agreed within 0.05 eV on a centre and 1 point on a share nine times in ten, but another choice of orbitals often changes a share by 10 to 60% of itself, and typically moves a centre by 0.1 eV, or by 0.3 for an early metal's d and 0.7 for a metal's p."}, "notes": ["Our DFT code projects the states on free atoms' orbitals, made orthogonal by Löwdin's method, and our own script averages over energy, so counts and shares are approximate.", "A shell's centre is the mean energy of the middle 80% of its filled states, over all its element's atoms, and its marks are the means around their 10% and 90% points. Its count includes its share of the bonds, so a formally empty shell has one too.", "Energies are from the Fermi level, and states are counted down to −12 eV, or −17 for La 5d, Sc 3d, Ga 4s and Ga 4p. A shell may have gaps between its marks, so its centre is a mean and needn't be a level. Weight in a distant band can pull a mark far out, and the centre too.", "Densities of states are of both spins, and are converged to about 5%, except beside narrow peaks and in dips. Those at the Fermi level are averaged over about 0.1 eV, so beside a steep edge they take in its tail.", "The rest of the states lies in shells that aren't named, such as most elements' outer s, or in no orbital, as between the atoms. Most metals' empty p shells aren't projected on, so their neighbours' counts and shares take in part of that weight.", "The d shells of La and Sc are wide enough to take in part of the neighbours' states, so their weight in the filled states and at the Fermi level can be too high.", "The f shell of La is empty in the free atom, so its count is mixed in from other states, and its weight in the filled states and at the Fermi level depends much on the projection."], "caution": "The crystal's structure or ground state is in some doubt; see the notes after the results.", "values": {"filled_shells": {"La 5d": {"electrons_per_atom": 2.2, "centre_eV": -1.44, "lower_mark_eV": -4.7, "upper_mark_eV": -0.4}, "La 4f": {"electrons_per_atom": 0.1, "centre_eV": -1.0, "lower_mark_eV": -3.1, "upper_mark_eV": -0.3}, "Sc 3d": {"electrons_per_atom": 1.6, "centre_eV": -1.23, "lower_mark_eV": -4.2, "upper_mark_eV": -0.3}, "Ga 4s": {"electrons_per_atom": 1.2, "centre_eV": -6.11, "lower_mark_eV": -6.7, "upper_mark_eV": -5.1}, "Ga 4p": {"electrons_per_atom": 2.6, "centre_eV": -1.46, "lower_mark_eV": -2.7, "upper_mark_eV": -0.6}}, "states_at_the_fermi_level_per_eV_per_atom": 0.14, "mean_states_per_eV_per_atom_in_ranges_from_the_fermi_level": {"−1.5 to 0 eV": 1.02, "−0.3 to 0 eV": 0.4, "0 to 0.3 eV": 0.87, "0 to 1.5 eV": 1.25}, "shares_at_the_fermi_level_percent": {"Sc 3d": 42, "La 5d": 39, "Ga 4p": 10, "La 4f": 4, "the rest": 5}, "states_at_the_fermi_level_per_eV_per_atom_of_its_element": {"La 5d": 0.16, "La 4f": 0.015, "Sc 3d": 0.17, "Ga 4s": 0.002, "Ga 4p": 0.041}}, "structure": {"cell": {"a": 8.091, "b": 4.644, "c": 8.345}, "sites": [["La", "4c", 0.0196, 0.25, 0.1655], ["Sc", "4c", 0.1426, 0.25, 0.5705], ["Ga", "4c", 0.2948, 0.25, 0.8849]], "relaxed_in": "r²SCAN", "starting_structure": "a guess, made by putting other elements into another crystal's structure, and relaxing or resizing it with learned potentials"}, "ground_state": {"method": "r²SCAN", "program": "our DFT code", "energy_above_hull_meV_per_atom": 0, "magnetic_order": "antiferromagnetic"}, "repeats": [{"of": "the analysis of the shells", "report": ["Our own script projected VASP's r²SCAN states of our DFT code's structure on free atoms' orbitals, made orthogonal by Löwdin's method, so counts and shares are approximate.", "Filled states per atom, of the shells that this analysis covers, with their centre, and in brackets their mean energies around the 10% and the 90% mark: La 5d, 2.2 electrons at −1.44 eV (−4.72 to −0.35); La 4f, 0.1 electrons at −1.02 eV (−3.20 to −0.31); Sc 3d, 1.6 electrons at −1.23 eV (−4.15 to −0.35); Ga 4s, 1.2 electrons at −6.12 eV (−6.66 to −5.05); Ga 4p, 2.6 electrons at −1.46 eV (−2.73 to −0.63).", "Energies are from the Fermi level, and states are counted down to −12 eV, or −17 for La 5d, Sc 3d, Ga 4s and Ga 4p. A shell may have gaps between its marks, and a little weight in a distant band can pull either one far out. The d shells of La and Sc are wide enough to take in part of their neighbours' states, so their counts can be too high. The f shell of La is empty in the free atom, so what is counted in it is mixed in from other states, and depends much on the projection."]}, {"of": "the analysis of the Fermi level", "report": ["Our own script projected VASP's r²SCAN states of our DFT code's structure on free atoms' orbitals, made orthogonal by Löwdin's method, so counts and shares are approximate.", "States at the Fermi level, per eV and per atom of each element: La 5d 0.158, La 4f 0.016, Sc 3d 0.175, Ga 4s 0.002 and Ga 4p 0.041. So the states there are 38% La 5d, 4% La 4f, 43% Sc 3d, 10% Ga 4p and 5% in other orbitals. The d shells of La and Sc are wide enough to take in part of their neighbours' states, so their shares can be too high. The f shell of La is empty in the free atom, so its share depends much on the projection.", "All the states, of both spins, per eV and atom: 0.137 at the Fermi level. Below it they average 0.394 over 0.3 eV and 1.022 over 1.5 eV, and above it 0.875 and 1.243.", "Within 1.5 eV of the Fermi level, and averaged over about 0.1 eV, that density is highest (1.81) at +1.05 eV. It is lowest (0.11) at −0.05 eV."]}], "notes_on_the_results": {"notes": ["Within 1.5 eV of the Fermi level the density of states, per eV and atom and averaged over about 0.1 eV, is highest (1.87) at the upper end of that range. Within 1.5 eV of the Fermi level it is lowest (0.11) at −0.05 eV.", "The remaining notes are on the crystal's structure and ground state.", "DFT often gives a metal weak moments that the real one lacks, so this one's may not be real."]}, "run_times": {"this_property": ["Our DFT code, r²SCAN single point with density of states, 2 runs (12 atoms, 200 k-points, 896-point k-mesh for the density of states, spin-polarised): 3.6 to 3.9 min each on 16 vCPUs (AMD EPYC)."]}}